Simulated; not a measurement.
{"material": "Pna2₁ CdP₂(100) on Pbcn Rh₂O₃(100)", "family": "junctions of semiconductors and insulators", "design": {"substrate": "Rh2O3", "film": "CdP2", "fit": 1}, "method": "One abrupt interface between two stoichiometric slabs in vacuum, at 0 K, with the film strained to the substrate. Indices are on the axes of each space group's standard setting. Each crystal was relaxed beforehand in r²SCAN+rVV10 in VASP. The learned potential PET-MAD ranked its faces and endings, and with D3 chose the arrangement, and but for magnetic metals and some other magnets set the film's thinning and inner displacements and each slab's far face, which DFT holds as they are. r²SCAN+rVV10 in our DFT code (PAW, 480 eV, dipole correction) relaxed up to 6 Å on each side of the interface, and the same atoms of each slab alone, for up to three pairs of endings. The values are those of the pair with the highest work of separation less the cost of its two cuts, which is the potential's less what the bare slabs gain in DFT. Band edges are those of the unstrained bulk crystals in HSE06, plus any spin–orbit shift from r²SCAN in VASP, lined up by the atoms' potentials in each slab's middle, and followed to the interface along any field there.", "check_against_measurements": {"summary": "The valence offsets were compared with published measurements on 103 pairs, whatever face was measured, and the conduction offsets on 40, many of them derived from measured gaps. They were 0.91 and 0.93 eV off (root mean square). Half of the valence offsets were within 0.38 eV, but 19 missed by over 1 eV, and the worst by 3.9 eV. Sorted afterwards, those with a face that is said to be made neutral by a partly filled plane, or with a warning of a field, did no better than predicting no change, and those with a gap of over 6 eV were about 1.2 eV off. The work and the dipole are unchecked. About a fifth of the library was added after this comparison: most of its magnets, ordered alloys and semimetals, every crystal of over 24 atoms, and those with Pr, Nd or a noble gas.", "properties": {"valence offset": {"bar": "missed, with a mean error in a change of 0.92 eV, against a bar of 0.35 and 1.76 for predicting no change", "least_change_taken_as_resolved": "0.95 eV"}, "conduction offset": {"bar": "missed, with a mean error in a change of 0.70 eV, against a bar of 0.35 and 1.42 for predicting no change", "least_change_taken_as_resolved": "0.95 eV"}}}, "warnings": ["Nothing tests how far the two crystals would react in time, or whether this interface could be grown. Other faces, endings or oxygen contents can give very different values."], "substrate": {"formula": "Rh2O3", "space_group": "Pbcn", "lattice_lengths_A": [7.244, 5.177, 5.38], "face": "(100)", "cells_in_the_ending": 1, "outer_planes_before_relaxing": "O₂, Rh₂ at 0.3 Å, O₂ at 1.1 Å, Rh₂ at 1.9 Å", "on_the_relaxed_bare_face": "each element's outermost atom lies at a depth of 0.0 Å for O and 0.3 Å for Rh", "hse06_gap_eV": 2.56, "r2scan_rvv10_gap_without_spin_orbit_coupling_eV": 0.99, "spin_orbit_coupling_included": true, "bare_ionisation_energy_eV": 6.06, "bare_electron_affinity_eV": 3.5}, "film": {"formula": "CdP2", "space_group": "Pna2_1", "lattice_lengths_A": [9.919, 5.402, 5.17], "face": "(100)", "cells_in_the_ending": 1, "outer_planes_before_relaxing": "Cd, P at 0.3 Å, P₂ at 1.5 Å, P at 2.7 Å", "on_the_relaxed_bare_face": "each element's outermost atom lies at a depth of 0.0 Å for P and 0.3 Å for Cd", "note": "The lattice lengths are the unstrained crystal's, and the bare levels the strained film's.", "hse06_gap_eV": 2.12, "r2scan_rvv10_gap_without_spin_orbit_coupling_eV": 1.6, "spin_orbit_coupling_included": true, "bare_ionisation_energy_eV": 5.05, "bare_electron_affinity_eV": 2.93}, "fit": "1 cell of CdP₂(100) on 1 of Rh₂O₃(100), with [001] along [010], in 27.9 Å² and 94 atoms; the film is strained by +0.1% and −0.4% in the plane and +0.4% along its normal", "values": {"valence_offset_eV": 0.1, "conduction_offset_eV": -0.34, "work_of_separation_J_per_m2": 2.06, "shortest_distance_across_A": 2.22, "interface_dipole_eV": -0.91, "alignment": "between types I and II, as the two valence edges are nearly level"}, "standard_errors": {}, "definitions": {"valence_offset_eV": "The film's valence edge less the substrate's.", "conduction_offset_eV": "The film's conduction edge less the substrate's.", "work_of_separation_J_per_m2": "The energy to part the interface into two relaxed slabs, with the film still strained.", "shortest_distance_across_A": "The shortest distance between an atom of the substrate and one of the film.", "interface_dipole_eV": "How far joining raises the film's levels against the substrate's, from where a common vacuum level puts them."}, "search": ["the learned potential PET-MAD, with D3's dispersion, relaxed 32 placings, and has a work of separation of 1.96 J/m² for this one", "Rh₂O₃ ends, before relaxing and in one cell of its face, in O₂, Rh₂ at 0.3 Å, O₂ at 1.1 Å, Rh₂ at 1.9 Å", "CdP₂ ends, before relaxing and in one cell of its face, in Cd, P at 0.3 Å, P₂ at 1.5 Å, P at 2.7 Å"], "other_endings": [], "bonding": "shortest distance across 2.22 Å (P–Rh, the film's atom first); contacts within 1.17 times their covalent radii and 0.7 Å of both atoms' shortest: P–Rh 7.2 per nm² at 2.22–2.40 Å, Cd–O 7.2 per nm² at 2.29–2.39 Å, Cd–Rh 3.6 per nm² at 2.76 Å", "structure": {"cell_A": [[5.177, 0.0, 0.0], [0.0, 5.38, 0.0], [0.0, 0.0, 56.0]], "symbols": "O O Rh Rh O O Rh Rh O O O O Rh Rh O O Rh Rh O O O O Rh Rh O O Rh Rh O O O O Rh Rh O O Rh Rh O O O O Rh Rh O O Rh Rh O O O O Rh Rh O O Rh Rh O O O O Rh Rh O O Rh Rh O O Cd P P P P Cd Cd P P P P Cd Cd P P P P Cd Cd P P P P Cd", "substrate_atoms": 70, "positions_from_the_learned_potential_A": [[0.54, 2.04, 6.68], [4.63, 4.73, 6.68], [1.22, 0.2, 7.01], [3.96, 2.89, 7.01], [2.32, 4.04, 7.68], [2.85, 1.35, 7.68], [3.86, 5.21, 8.5], [1.31, 2.52, 8.5], [4.62, 3.27, 8.86], [0.55, 0.58, 8.86], [3.13, 0.61, 10.28], [2.04, 3.3, 10.28], [3.87, 2.52, 10.61], [1.3, 5.21, 10.61], [0.26, 1.34, 11.38], [4.92, 4.03, 11.38], [1.3, 2.85, 12.16], [3.88, 0.16, 12.16], [2.04, 4.77, 12.48], [3.14, 2.08, 12.48], [0.55, 2.08, 13.91], [4.63, 4.77, 13.91], [1.29, 0.16, 14.23], [3.88, 2.85, 14.23], [2.33, 4.04, 15.0], [2.85, 1.34, 15.0], [3.88, 5.22, 15.78], [1.29, 2.53, 15.78], [4.63, 3.3, 16.1], [0.55, 0.61, 16.1], [3.14, 0.61, 17.53], [2.04, 3.3, 17.53], [3.88, 2.53, 17.85], [1.3, 5.22, 17.85], [0.26, 1.34, 18.63], [4.92, 4.04, 18.63], [1.3, 2.85, 19.4], [3.88, 0.16, 19.4], [2.04, 4.77, 19.72], [3.14, 2.08, 19.72], [0.55, 2.08, 21.15], [4.63, 4.77, 21.15], [1.29, 0.16, 21.47], [3.88, 2.85, 21.47], [2.33, 4.04, 22.25], [2.85, 1.34, 22.25], [3.88, 5.22, 23.02], [1.29, 2.53, 23.02], [4.63, 3.3, 23.34], [0.55, 0.61, 23.34], [3.14, 0.61, 24.77], [2.04, 3.3, 24.77], [3.88, 2.53, 25.1], [1.3, 5.22, 25.1], [0.26, 1.35, 25.87], [4.92, 4.04, 25.86], [1.3, 2.86, 26.64], [3.88, 0.16, 26.63], [2.04, 4.77, 26.98], [3.15, 2.09, 26.98], [0.56, 2.11, 28.4], [4.63, 4.77, 28.35], [1.27, 0.17, 28.74], [3.9, 2.88, 28.77], [2.3, 4.02, 29.58], [2.83, 1.35, 29.54], [3.85, 5.21, 30.29], [1.3, 2.45, 30.39], [4.62, 3.33, 30.65], [0.51, 0.6, 30.56], [4.01, 1.64, 49.04], [0.56, 3.49, 49.32], [4.63, 4.83, 48.02], [1.92, 2.49, 47.88], [3.0, 4.0, 46.77], [1.22, 0.44, 46.42], [3.8, 3.17, 44.53], [0.41, 1.31, 44.19], [4.56, 5.17, 43.06], [1.97, 2.23, 42.95], [2.99, 0.71, 41.81], [1.21, 4.23, 41.48], [3.8, 1.53, 39.55], [0.41, 3.39, 39.22], [4.57, 4.91, 38.07], [1.97, 2.47, 37.98], [2.99, 3.99, 36.84], [1.21, 0.47, 36.5], [3.76, 3.06, 34.6], [0.71, 1.7, 34.27], [4.49, 0.05, 33.92], [2.18, 2.21, 32.63], [3.07, 0.25, 32.33], [0.84, 4.44, 32.24]], "relaxed_positions_A": [[0.54, 2.04, 6.68], [4.63, 4.73, 6.68], [1.22, 0.2, 7.01], [3.96, 2.89, 7.01], [2.32, 4.04, 7.68], [2.85, 1.35, 7.68], [3.86, 5.21, 8.5], [1.31, 2.52, 8.5], [4.62, 3.27, 8.86], [0.55, 0.58, 8.86], [3.13, 0.61, 10.28], [2.04, 3.3, 10.28], [3.87, 2.52, 10.61], [1.3, 5.21, 10.61], [0.26, 1.34, 11.38], [4.92, 4.03, 11.38], [1.3, 2.85, 12.16], [3.88, 0.16, 12.16], [2.04, 4.77, 12.48], [3.14, 2.08, 12.48], [0.55, 2.08, 13.91], [4.63, 4.77, 13.91], [1.29, 0.16, 14.23], [3.88, 2.85, 14.23], [2.33, 4.04, 15.0], [2.85, 1.34, 15.0], [3.88, 5.22, 15.78], [1.29, 2.53, 15.78], [4.63, 3.3, 16.1], [0.55, 0.61, 16.1], [3.14, 0.61, 17.53], [2.04, 3.3, 17.53], [3.88, 2.53, 17.85], [1.3, 5.22, 17.85], [0.26, 1.34, 18.63], [4.92, 4.04, 18.63], [1.3, 2.85, 19.4], [3.88, 0.16, 19.4], [2.04, 4.77, 19.72], [3.14, 2.08, 19.72], [0.55, 2.08, 21.15], [4.63, 4.77, 21.15], [1.29, 0.16, 21.47], [3.88, 2.85, 21.47], [2.33, 4.04, 22.25], [2.85, 1.34, 22.25], [3.88, 5.22, 23.02], [1.29, 2.53, 23.02], [4.63, 3.3, 23.34], [0.55, 0.61, 23.34], [3.14, 0.61, 24.77], [2.04, 3.3, 24.77], [3.88, 2.53, 25.1], [1.3, 5.22, 25.1], [0.26, 1.35, 25.87], [4.92, 4.04, 25.86], [1.3, 2.86, 26.64], [3.89, 0.16, 26.63], [2.05, 4.77, 26.97], [3.14, 2.08, 26.98], [0.56, 2.11, 28.38], [4.63, 4.77, 28.34], [1.27, 0.16, 28.72], [3.89, 2.86, 28.74], [2.31, 4.02, 29.56], [2.84, 1.34, 29.52], [3.86, 5.19, 30.27], [1.29, 2.45, 30.35], [4.62, 3.32, 30.61], [0.5, 0.62, 30.55], [3.96, 1.65, 49.01], [0.51, 3.49, 49.29], [4.58, 4.83, 47.99], [1.87, 2.49, 47.85], [2.95, 4.01, 46.74], [1.17, 0.45, 46.39], [3.75, 3.17, 44.5], [0.36, 1.31, 44.17], [4.51, 5.17, 43.03], [1.92, 2.23, 42.92], [2.94, 0.71, 41.78], [1.16, 4.23, 41.45], [3.75, 1.53, 39.52], [0.36, 3.4, 39.19], [4.52, 4.92, 38.04], [1.92, 2.47, 37.95], [2.94, 4.0, 36.81], [1.16, 0.48, 36.47], [3.73, 3.05, 34.57], [0.72, 1.74, 34.21], [4.5, 0.08, 33.93], [2.21, 2.2, 32.56], [3.08, 0.23, 32.31], [0.83, 4.44, 32.2]], "largest_force_eV_per_A": 0.017}, "run_times": ["structure search with the learned potential PET-MAD and D3 (94 atoms): 156 s on 16 vCPUs (Intel Xeon).", "r²SCAN+rVV10 potentials and edges of a bulk crystal in our DFT code, 2 runs (12 to 20 atoms): 7 to 10 s each on 16 vCPUs (AMD EPYC).", "HSE06 band edges of a bulk crystal in our DFT code (20 atoms): 6 s on 60 vCPUs (AMD EPYC).", "HSE06 band edges of a bulk crystal in our DFT code (12 atoms): 13 s on 16 vCPUs (AMD EPYC).", "r²SCAN+rVV10 relaxation of a slab in our DFT code, 3 runs (24 to 94 atoms): 23 to 204 s each on 16 vCPUs (AMD EPYC).", "r²SCAN+rVV10 single point of a slab in our DFT code, 3 runs (24 to 94 atoms): 15 to 87 s each on 16 vCPUs (AMD EPYC)."]}